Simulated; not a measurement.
{"series": "Light impurities in TiB₂, at Ti vacancies", "what_changes": "the guest", "about": "These values are gathered from the members' own records, and the series may have further members that aren't given here. A pair of members is compared in the methods that have both. The methods disagree on it if two put it in opposite orders, each by more than any stated margin, and it's otherwise too close to tell if one is within that margin. Signs are counted likewise. A percentage is null where the mean size is within the margin. Agreement between methods doesn't show that they're right.", "quantities": [{"quantity": "the static solution energy from the guest's element, with the removed atom going to its own pure element, in eV", "methods_and_checks": ["Calculated in VASP, in an ideal crystal, at r²SCAN's structures, which began from learned potentials' searches. The other methods are single points. We found no sound measurement for this sort of guest and host, so these values are unchecked."], "members": [{"member": "H", "note": "The guest's element is taken as H₂ gas.", "r²SCAN": 5.55, "r²SCAN+rVV10": 5.63, "PBEsol": 5.68, "RPBE": 5.4}, {"member": "C", "note": "The guest's element is taken as diamond, which is not its standard state. That vacancy isn't a plain one: with the guest a host atom leaves its site.", "r²SCAN": 7.87, "r²SCAN+rVV10": 7.93, "PBEsol": 7.7, "RPBE": 7.4}, {"member": "N", "note": "The guest's element is taken as N₂ gas.", "r²SCAN": 7.99, "r²SCAN+rVV10": 7.97, "PBEsol": 7.88, "RPBE": 7.91}, {"member": "O", "note": "The guest's element is taken as O₂ gas.", "r²SCAN": 5.64, "r²SCAN+rVV10": 5.65, "PBEsol": 5.86, "RPBE": 5.69}, {"member": "F", "note": "The guest's element is taken as F₂ gas.", "r²SCAN": 5.85, "r²SCAN+rVV10": 5.87, "PBEsol": 6.27, "RPBE": 6.02}, {"member": "Cl", "note": "The guest's element is taken as Cl₂ gas.", "r²SCAN": 10.46, "r²SCAN+rVV10": 10.33, "PBEsol": 10.04, "RPBE": 10.23}], "agreement": {"margin": 0.03, "all methods": {"on_each_member's_sign": {"agree": 6, "disagree": 0}, "on_each_pair's_order": {"agree": 14, "disagree": 0, "too_close_to_tell": 1}}, "r²SCAN+rVV10 against r²SCAN": {"on_each_member's_sign": {"agree": 6, "disagree": 0}, "on_each_pair's_order": {"agree": 14, "disagree": 0, "too_close_to_tell": 1}, "mean_difference": 0.00333, "mean_absolute_difference_as_percent_of_the_mean_size": 0.7, "mean_absolute_difference_in_changes_between_members_as_percent_of_their_mean_size": 3.9}, "PBEsol against r²SCAN": {"on_each_member's_sign": {"agree": 6, "disagree": 0}, "on_each_pair's_order": {"agree": 15, "disagree": 0}, "mean_difference": 0.0117, "mean_absolute_difference_as_percent_of_the_mean_size": 3.4, "mean_absolute_difference_in_changes_between_members_as_percent_of_their_mean_size": 16.7}, "RPBE against r²SCAN": {"on_each_member's_sign": {"agree": 6, "disagree": 0}, "on_each_pair's_order": {"agree": 15, "disagree": 0}, "mean_difference": -0.118, "mean_absolute_difference_as_percent_of_the_mean_size": 2.7, "mean_absolute_difference_in_changes_between_members_as_percent_of_their_mean_size": 12.2}}}, {"quantity": "the static binding energy of an interstitial guest to the vacancy, positive where they attract, in eV", "methods_and_checks": ["Calculated in VASP, in an ideal crystal, at r²SCAN's structures, which began from learned potentials' searches. The other methods are single points. We found no sound measurement for this sort of guest and host, so these values are unchecked."], "members": [{"member": "H", "r²SCAN": 1.17, "r²SCAN+rVV10": 1.18, "PBEsol": 1.18, "RPBE": 1.13}, {"member": "C", "note": "That vacancy isn't a plain one: with the guest a host atom leaves its site.", "r²SCAN": 3.51, "r²SCAN+rVV10": 3.65, "PBEsol": 3.94, "RPBE": 3.45}, {"member": "N", "r²SCAN": 1.84, "r²SCAN+rVV10": 1.92, "PBEsol": 2.06, "RPBE": 1.92}, {"member": "O", "r²SCAN": 1.98, "r²SCAN+rVV10": 2.0, "PBEsol": 2.13, "RPBE": 2.03}, {"member": "F", "r²SCAN": 3.05, "r²SCAN+rVV10": 3.08, "PBEsol": 3.18, "RPBE": 3.07}, {"member": "Cl", "r²SCAN": 6.76, "r²SCAN+rVV10": 6.86, "PBEsol": 7.05, "RPBE": 6.54}], "agreement": {"margin": 0.03, "all methods": {"on_each_member's_sign": {"agree": 6, "disagree": 0}, "on_each_pair's_order": {"agree": 15, "disagree": 0}}, "r²SCAN+rVV10 against r²SCAN": {"on_each_member's_sign": {"agree": 6, "disagree": 0}, "on_each_pair's_order": {"agree": 15, "disagree": 0}, "mean_difference": 0.0633, "mean_absolute_difference_as_percent_of_the_mean_size": 2.1, "mean_absolute_difference_in_changes_between_members_as_percent_of_their_mean_size": 2.8}, "PBEsol against r²SCAN": {"on_each_member's_sign": {"agree": 6, "disagree": 0}, "on_each_pair's_order": {"agree": 15, "disagree": 0}, "mean_difference": 0.205, "mean_absolute_difference_as_percent_of_the_mean_size": 6.7, "mean_absolute_difference_in_changes_between_members_as_percent_of_their_mean_size": 7.8}, "RPBE against r²SCAN": {"on_each_member's_sign": {"agree": 6, "disagree": 0}, "on_each_pair's_order": {"agree": 15, "disagree": 0}, "mean_difference": -0.0283, "mean_absolute_difference_as_percent_of_the_mean_size": 2.6, "mean_absolute_difference_in_changes_between_members_as_percent_of_their_mean_size": 5.6}}}]}